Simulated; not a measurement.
{"material": "Fm-3m Ar(100) on Pbcn Rh₂O₃(100)", "family": "junctions of semiconductors and insulators", "design": {"substrate": "Rh2O3", "film": "Ar", "fit": 1}, "method": "One abrupt interface between two stoichiometric slabs in vacuum, at 0 K, with the film strained to the substrate. Indices are on the axes of each space group's standard setting. Each crystal was relaxed beforehand in r²SCAN+rVV10 in VASP. The learned potential PET-MAD ranked its faces and endings, and with D3 chose the arrangement, and but for magnetic metals and some other magnets set the film's thinning and inner displacements and each slab's far face, which DFT holds as they are. r²SCAN+rVV10 in our DFT code (PAW, 480 eV, dipole correction) relaxed up to 6 Å on each side of the interface, and the same atoms of each slab alone, for up to three pairs of endings. The values are those of the pair with the highest work of separation less the cost of its two cuts, which is the potential's less what the bare slabs gain in DFT. Band edges are those of the unstrained bulk crystals in HSE06, plus any spin–orbit shift from r²SCAN in VASP, lined up by the atoms' potentials in each slab's middle, and followed to the interface along any field there.", "check_against_measurements": {"summary": "The valence offsets were compared with published measurements on 103 pairs, whatever face was measured, and the conduction offsets on 40, many of them derived from measured gaps. They were 0.91 and 0.93 eV off (root mean square). Half of the valence offsets were within 0.38 eV, but 19 missed by over 1 eV, and the worst by 3.9 eV. Sorted afterwards, those with a face that is said to be made neutral by a partly filled plane, or with a warning of a field, did no better than predicting no change, and those with a gap of over 6 eV were about 1.2 eV off. The work and the dipole are unchecked. About a fifth of the library was added after this comparison: most of its magnets, ordered alloys and semimetals, every crystal of over 24 atoms, and those with Pr, Nd or a noble gas.", "properties": {"valence offset": {"bar": "missed, with a mean error in a change of 0.92 eV, against a bar of 0.35 and 1.76 for predicting no change", "least_change_taken_as_resolved": "0.95 eV"}, "conduction offset": {"bar": "missed, with a mean error in a change of 0.70 eV, against a bar of 0.35 and 1.42 for predicting no change", "least_change_taken_as_resolved": "0.95 eV"}}}, "known_limit": "Our DFT code often warns that a k-mesh, which is shifted off Γ, lacks the crystal's symmetry. For 107 bulk crystals with that warning, the HSE06 gaps were within 0.1 eV of VASP's. Its effect on the slabs is untested.", "warnings": ["Nothing tests how far the two crystals would react in time, or whether this interface could be grown. Other faces, endings or oxygen contents can give very different values."], "substrate": {"formula": "Rh2O3", "space_group": "Pbcn", "lattice_lengths_A": [7.244, 5.177, 5.38], "face": "(100)", "cells_in_the_ending": 1, "outer_planes_before_relaxing": "O₂, Rh₂ at 0.3 Å, O₂ at 1.1 Å, Rh₂ at 1.9 Å", "on_the_relaxed_bare_face": "each element's outermost atom lies at a depth of 0.0 Å for O and 0.3 Å for Rh", "hse06_gap_eV": 2.56, "r2scan_rvv10_gap_without_spin_orbit_coupling_eV": 0.99, "spin_orbit_coupling_included": true, "bare_ionisation_energy_eV": 6.06, "bare_electron_affinity_eV": 3.5}, "film": {"formula": "Ar", "space_group": "Fm-3m", "lattice_lengths_A": [5.176, 5.176, 5.176], "face": "(100)", "cells_in_the_ending": 1, "outer_planes_before_relaxing": "Ar, Ar at 2.6 Å", "note": "The lattice lengths are the unstrained crystal's, and the bare levels the strained film's.", "hse06_gap_eV": 10.41, "r2scan_rvv10_gap_without_spin_orbit_coupling_eV": 9.53, "spin_orbit_coupling_included": false, "bare_ionisation_energy_eV": 10.9, "bare_electron_affinity_eV": 0.49}, "fit": "2 cells of Ar(100) on 1 of Rh₂O₃(100), with [010] along [010], in 27.9 Å² and 84 atoms; the film is strained by +3.9% and +0.0% in the plane and −2.6% along its normal", "values": {"valence_offset_eV": -6.28, "conduction_offset_eV": 1.57, "work_of_separation_J_per_m2": 0.39, "shortest_distance_across_A": 2.63, "interface_dipole_eV": -1.43, "alignment": "straddling (type I), with the lower conduction edge in Rh₂O₃ and the higher valence edge in Rh₂O₃"}, "standard_errors": {}, "definitions": {"valence_offset_eV": "The film's valence edge less the substrate's.", "conduction_offset_eV": "The film's conduction edge less the substrate's.", "work_of_separation_J_per_m2": "The energy to part the interface into two relaxed slabs, with the film still strained.", "shortest_distance_across_A": "The shortest distance between an atom of the substrate and one of the film.", "interface_dipole_eV": "How far joining raises the film's levels against the substrate's, from where a common vacuum level puts them."}, "search": ["the learned potential PET-MAD, with D3's dispersion, relaxed 32 placings, and has a work of separation of 0.36 J/m² for this one", "Rh₂O₃ ends, before relaxing and in one cell of its face, in O₂, Rh₂ at 0.3 Å, O₂ at 1.1 Å, Rh₂ at 1.9 Å"], "other_endings": [], "bonding": "shortest distance across 2.63 Å (Ar–Rh, the film's atom first); contacts within 1.17 times their covalent radii and 0.7 Å of both atoms' shortest: Ar–Rh 7.2 per nm² at 2.63 Å", "structure": {"cell_A": [[5.177, 0.0, 0.0], [0.0, 5.38, 0.0], [0.0, 0.0, 56.0]], "symbols": "O O Rh Rh O O Rh Rh O O O O Rh Rh O O Rh Rh O O O O Rh Rh O O Rh Rh O O O O Rh Rh O O Rh Rh O O O O Rh Rh O O Rh Rh O O O O Rh Rh O O Rh Rh O O O O Rh Rh O O Rh Rh O O Ar Ar Ar Ar Ar Ar Ar Ar Ar Ar Ar Ar Ar Ar", "substrate_atoms": 70, "positions_from_the_learned_potential_A": [[0.54, 2.04, 7.15], [4.63, 4.73, 7.15], [1.22, 0.2, 7.49], [3.96, 2.89, 7.49], [2.32, 4.04, 8.15], [2.85, 1.35, 8.15], [3.86, 5.21, 8.97], [1.31, 2.52, 8.97], [4.62, 3.27, 9.33], [0.55, 0.58, 9.33], [3.13, 0.61, 10.75], [2.04, 3.3, 10.76], [3.87, 2.52, 11.08], [1.3, 5.21, 11.08], [0.26, 1.34, 11.85], [4.92, 4.03, 11.86], [1.3, 2.85, 12.63], [3.88, 0.16, 12.63], [2.04, 4.77, 12.95], [3.14, 2.08, 12.95], [0.55, 2.08, 14.38], [4.63, 4.77, 14.38], [1.29, 0.16, 14.7], [3.88, 2.85, 14.7], [2.33, 4.04, 15.48], [2.85, 1.34, 15.48], [3.88, 5.22, 16.25], [1.29, 2.53, 16.25], [4.63, 3.3, 16.57], [0.55, 0.61, 16.57], [3.14, 0.61, 18.0], [2.04, 3.3, 18.0], [3.88, 2.53, 18.33], [1.3, 5.22, 18.33], [0.26, 1.34, 19.1], [4.92, 4.04, 19.1], [1.3, 2.85, 19.87], [3.88, 0.16, 19.87], [2.04, 4.77, 20.2], [3.14, 2.08, 20.2], [0.55, 2.08, 21.62], [4.63, 4.77, 21.62], [1.29, 0.16, 21.95], [3.88, 2.85, 21.95], [2.33, 4.04, 22.72], [2.85, 1.34, 22.72], [3.88, 5.22, 23.49], [1.29, 2.53, 23.49], [4.63, 3.3, 23.82], [0.55, 0.61, 23.82], [3.14, 0.61, 25.25], [2.04, 3.3, 25.25], [3.88, 2.53, 25.57], [1.3, 5.22, 25.57], [0.26, 1.35, 26.34], [4.92, 4.04, 26.35], [1.31, 2.86, 27.11], [3.88, 0.17, 27.11], [2.05, 4.77, 27.44], [3.13, 2.08, 27.44], [0.56, 2.11, 28.87], [4.62, 4.8, 28.87], [1.32, 0.17, 29.22], [3.87, 2.86, 29.22], [2.33, 4.03, 30.04], [2.86, 1.34, 30.04], [3.96, 5.18, 30.7], [1.22, 2.49, 30.71], [4.63, 3.33, 31.02], [0.55, 0.64, 31.03], [1.27, 2.94, 48.85], [1.27, 0.26, 46.17], [1.28, 2.96, 43.52], [1.28, 0.27, 40.99], [1.28, 2.96, 38.47], [1.17, 0.25, 35.85], [1.5, 2.93, 33.42], [3.85, 0.25, 48.85], [3.86, 2.95, 46.17], [3.86, 0.27, 43.52], [3.86, 2.96, 40.99], [3.86, 0.27, 38.47], [3.94, 2.94, 35.87], [3.6, 0.24, 33.36]], "relaxed_positions_A": [[0.54, 2.04, 7.15], [4.63, 4.73, 7.15], [1.22, 0.2, 7.49], [3.96, 2.89, 7.49], [2.32, 4.04, 8.15], [2.85, 1.35, 8.15], [3.86, 5.21, 8.97], [1.31, 2.52, 8.97], [4.62, 3.27, 9.33], [0.55, 0.58, 9.33], [3.13, 0.61, 10.75], [2.04, 3.3, 10.76], [3.87, 2.52, 11.08], [1.3, 5.21, 11.08], [0.26, 1.34, 11.85], [4.92, 4.03, 11.86], [1.3, 2.85, 12.63], [3.88, 0.16, 12.63], [2.04, 4.77, 12.95], [3.14, 2.08, 12.95], [0.55, 2.08, 14.38], [4.63, 4.77, 14.38], [1.29, 0.16, 14.7], [3.88, 2.85, 14.7], [2.33, 4.04, 15.48], [2.85, 1.34, 15.48], [3.88, 5.22, 16.25], [1.29, 2.53, 16.25], [4.63, 3.3, 16.57], [0.55, 0.61, 16.57], [3.14, 0.61, 18.0], [2.04, 3.3, 18.0], [3.88, 2.53, 18.33], [1.3, 5.22, 18.33], [0.26, 1.34, 19.1], [4.92, 4.04, 19.1], [1.3, 2.85, 19.87], [3.88, 0.16, 19.87], [2.04, 4.77, 20.2], [3.14, 2.08, 20.2], [0.55, 2.08, 21.62], [4.63, 4.77, 21.62], [1.29, 0.16, 21.95], [3.88, 2.85, 21.95], [2.33, 4.04, 22.72], [2.85, 1.34, 22.72], [3.88, 5.22, 23.49], [1.29, 2.53, 23.49], [4.63, 3.3, 23.82], [0.55, 0.61, 23.82], [3.14, 0.61, 25.25], [2.04, 3.3, 25.25], [3.88, 2.53, 25.57], [1.3, 5.22, 25.57], [0.26, 1.35, 26.34], [4.91, 4.04, 26.34], [1.3, 2.86, 27.11], [3.88, 0.17, 27.11], [2.05, 4.77, 27.44], [3.12, 2.08, 27.44], [0.56, 2.1, 28.85], [4.62, 4.79, 28.85], [1.32, 0.16, 29.21], [3.86, 2.85, 29.21], [2.32, 4.02, 30.01], [2.85, 1.33, 30.01], [3.96, 5.17, 30.69], [1.21, 2.48, 30.69], [4.63, 3.33, 31.02], [0.55, 0.64, 31.02], [1.26, 2.92, 48.78], [1.26, 0.24, 46.1], [1.27, 2.94, 43.45], [1.27, 0.25, 40.93], [1.27, 2.94, 38.41], [1.22, 0.24, 35.84], [1.55, 2.93, 33.26], [3.85, 0.23, 48.78], [3.85, 2.93, 46.1], [3.86, 0.25, 43.45], [3.86, 2.94, 40.93], [3.86, 0.25, 38.41], [3.92, 2.93, 35.84], [3.6, 0.24, 33.25]], "largest_force_eV_per_A": 0.009}, "run_times": ["structure search with the learned potential PET-MAD and D3 (84 atoms): 183 s on 16 vCPUs (AMD EPYC).", "r²SCAN+rVV10 potentials and edges of a bulk crystal in our DFT code, 2 runs (1 to 20 atoms): 9 to 10 s each on 16 vCPUs (AMD EPYC, Intel Xeon).", "HSE06 band edges of a bulk crystal in our DFT code (20 atoms): 6 s on 60 vCPUs (AMD EPYC).", "HSE06 band edges of a bulk crystal in our DFT code (1 atoms): 5 s on 16 vCPUs (AMD EPYC).", "r²SCAN+rVV10 relaxation of a slab in our DFT code, 3 runs (14 to 84 atoms): 18 to 259 s each on 16 vCPUs (AMD EPYC, Intel Xeon).", "r²SCAN+rVV10 single point of a slab in our DFT code, 3 runs (14 to 84 atoms): 5 to 45 s each on 16 vCPUs (AMD EPYC)."]}